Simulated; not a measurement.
{"series": "Wet etching by OH⁻, with 2 further water molecules: SiF₃ bound to SiH₃ through a bridge", "what_changes": "the bridge", "about": "These values are gathered from the members' own records, and the series may have further members that aren't given here. A pair of members is compared in the methods that have both. The methods disagree on it if two put it in opposite orders, each by more than any stated margin, and it's otherwise too close to tell if one is within that margin. Signs are counted likewise. A percentage is null where the mean size is within the margin. Agreement between methods doesn't show that they're right.", "quantities": [{"quantity": "the free-energy barrier at 25 °C, in kJ/mol, as the largest rise from the separate reactants, their complex or an intermediate", "methods_and_checks": ["Each cluster is a free molecule, whose name gives the bond that breaks after a dash, or as atoms 1 and 2 of its SMILES, and one step's rate isn't a film's etch rate. The functionals' values are def2-TZVPD single points by PySCF 2.15.1, in SMD water unless another continuum is named, on B3LYP-D4's structures, which a learned potential proposed, and with B3LYP-D4's vibrations. Any CCSD(T) is Psi4 1.11's DLPNO, with MP2's correction to the basis limit and ωB97M-V's solvation. The separate reactants are the cluster alone, and the etchant with its waters, each at 1 mol/L but for water, which is pure. Every method's barrier is along the path whose top is the lowest found by ωB97M-V, though it may start from a minimum beside that path, and every method's highest free energy is on that same path, which needn't be the lowest by the other methods. These calculations missed their check against measurements. ωB97M-V's barriers are 13 kJ/mol (17%) off on average for molecules in water, and order 49 of 53 clearly different pairs rightly, but its differences are about as far off as the measured ones are large. Against films' etch rates it's 27 kJ/mol (30%) off for Si, Ge and their compounds, and 44 (54%) too low for metals' oxides. It orders only 24 of 35 clear pairs of films rightly, and wrongly makes nitride faster than silica in dilute HF, and Ge slower than Si in H₂O₂.", "Water's own path also runs in such a bath, so a barrier above water's doesn't mean that this etchant slows the step."], "members": [{"member": "SiF₃–OSiH₃", "note": "Associative.", "ωB97M-V": 72.1, "PBE0-D3(BJ)": 69.2, "r²SCAN-D4": 59.8, "LC-ωPBE-D3(BJ)": 67.2, "CCSD(T)": 85.4, "ωB97M-V in C-PCM": 73.7}, {"member": "SiF₃–NHSiH₃", "note": "Associative.", "ωB97M-V": 63.8, "PBE0-D3(BJ)": 52.2, "r²SCAN-D4": 49.3, "LC-ωPBE-D3(BJ)": 57.9, "CCSD(T)": 64.4, "ωB97M-V in C-PCM": 64.0}, {"member": "SiF₃–N(SiH₃)₂", "note": "Associative.", "ωB97M-V": 83.0, "PBE0-D3(BJ)": 70.9, "r²SCAN-D4": 68.1, "LC-ωPBE-D3(BJ)": 75.0, "CCSD(T)": 83.2, "ωB97M-V in C-PCM": 80.9}], "agreement": {"margin": 4.0, "all methods": {"on_each_member's_sign": {"agree": 3, "disagree": 0}, "on_each_pair's_order": {"agree": 2, "disagree": 0, "too_close_to_tell": 1}}, "PBE0-D3(BJ) against ωB97M-V": {"on_each_member's_sign": {"agree": 3, "disagree": 0}, "on_each_pair's_order": {"agree": 2, "disagree": 0, "too_close_to_tell": 1}, "mean_difference": -8.87, "mean_absolute_difference_as_percent_of_the_mean_size": 12.2, "mean_absolute_difference_in_changes_between_members_as_percent_of_their_mean_size": 47.9}, "r²SCAN-D4 against ωB97M-V": {"on_each_member's_sign": {"agree": 3, "disagree": 0}, "on_each_pair's_order": {"agree": 3, "disagree": 0}, "mean_difference": -13.9, "mean_absolute_difference_as_percent_of_the_mean_size": 19.0, "mean_absolute_difference_in_changes_between_members_as_percent_of_their_mean_size": 13.5}, "LC-ωPBE-D3(BJ) against ωB97M-V": {"on_each_member's_sign": {"agree": 3, "disagree": 0}, "on_each_pair's_order": {"agree": 3, "disagree": 0}, "mean_difference": -6.27, "mean_absolute_difference_as_percent_of_the_mean_size": 8.6, "mean_absolute_difference_in_changes_between_members_as_percent_of_their_mean_size": 16.1}, "CCSD(T) against ωB97M-V": {"on_each_member's_sign": {"agree": 3, "disagree": 0}, "on_each_pair's_order": {"agree": 2, "disagree": 0, "too_close_to_tell": 1}, "mean_difference": 4.7, "mean_absolute_difference_as_percent_of_the_mean_size": 6.4, "mean_absolute_difference_in_changes_between_members_as_percent_of_their_mean_size": 68.2}, "ωB97M-V in C-PCM against ωB97M-V": {"on_each_member's_sign": {"agree": 3, "disagree": 0}, "on_each_pair's_order": {"agree": 3, "disagree": 0}, "mean_difference": -0.1, "mean_absolute_difference_as_percent_of_the_mean_size": 1.8, "mean_absolute_difference_in_changes_between_members_as_percent_of_their_mean_size": 19.3}}}, {"quantity": "the path's highest free energy above the separate reactants at 25 °C, in kJ/mol", "methods_and_checks": ["Each cluster is a free molecule, whose name gives the bond that breaks after a dash, or as atoms 1 and 2 of its SMILES, and one step's rate isn't a film's etch rate. The functionals' values are def2-TZVPD single points by PySCF 2.15.1, in SMD water unless another continuum is named, on B3LYP-D4's structures, which a learned potential proposed, and with B3LYP-D4's vibrations. Any CCSD(T) is Psi4 1.11's DLPNO, with MP2's correction to the basis limit and ωB97M-V's solvation. The separate reactants are the cluster alone, and the etchant with its waters, each at 1 mol/L but for water, which is pure. Every method's barrier is along the path whose top is the lowest found by ωB97M-V, though it may start from a minimum beside that path, and every method's highest free energy is on that same path, which needn't be the lowest by the other methods. These calculations missed their check against measurements. ωB97M-V's barriers are 13 kJ/mol (17%) off on average for molecules in water, and order 49 of 53 clearly different pairs rightly, but its differences are about as far off as the measured ones are large. Against films' etch rates it's 27 kJ/mol (30%) off for Si, Ge and their compounds, and 44 (54%) too low for metals' oxides. It orders only 24 of 35 clear pairs of films rightly, and wrongly makes nitride faster than silica in dilute HF, and Ge slower than Si in H₂O₂.", "Water's own path also runs in such a bath, so a barrier above water's doesn't mean that this etchant slows the step."], "members": [{"member": "SiF₃–OSiH₃", "ωB97M-V": 30.3, "PBE0-D3(BJ)": 33.7, "r²SCAN-D4": 28.3, "LC-ωPBE-D3(BJ)": 34.0, "CCSD(T)": 33.4, "ωB97M-V in C-PCM": 33.8}, {"member": "SiF₃–NHSiH₃", "ωB97M-V": 20.7, "PBE0-D3(BJ)": 21.0, "r²SCAN-D4": 15.2, "LC-ωPBE-D3(BJ)": 25.1, "CCSD(T)": 23.2, "ωB97M-V in C-PCM": 12.6}, {"member": "SiF₃–N(SiH₃)₂", "ωB97M-V": 34.4, "PBE0-D3(BJ)": 36.9, "r²SCAN-D4": 32.8, "LC-ωPBE-D3(BJ)": 37.3, "CCSD(T)": 37.5, "ωB97M-V in C-PCM": 42.3}], "agreement": {"margin": 4.0, "all methods": {"on_each_member's_sign": {"agree": 3, "disagree": 0}, "on_each_pair's_order": {"agree": 2, "disagree": 0, "too_close_to_tell": 1}}, "PBE0-D3(BJ) against ωB97M-V": {"on_each_member's_sign": {"agree": 3, "disagree": 0}, "on_each_pair's_order": {"agree": 2, "disagree": 0, "too_close_to_tell": 1}, "mean_difference": 2.07, "mean_absolute_difference_as_percent_of_the_mean_size": 7.3, "mean_absolute_difference_in_changes_between_members_as_percent_of_their_mean_size": 22.6}, "r²SCAN-D4 against ωB97M-V": {"on_each_member's_sign": {"agree": 3, "disagree": 0}, "on_each_pair's_order": {"agree": 3, "disagree": 0}, "mean_difference": -3.03, "mean_absolute_difference_as_percent_of_the_mean_size": 10.7, "mean_absolute_difference_in_changes_between_members_as_percent_of_their_mean_size": 28.5}, "LC-ωPBE-D3(BJ) against ωB97M-V": {"on_each_member's_sign": {"agree": 3, "disagree": 0}, "on_each_pair's_order": {"agree": 2, "disagree": 0, "too_close_to_tell": 1}, "mean_difference": 3.67, "mean_absolute_difference_as_percent_of_the_mean_size": 12.9, "mean_absolute_difference_in_changes_between_members_as_percent_of_their_mean_size": 10.9}, "CCSD(T) against ωB97M-V": {"on_each_member's_sign": {"agree": 3, "disagree": 0}, "on_each_pair's_order": {"agree": 3, "disagree": 0}, "mean_difference": 2.9, "mean_absolute_difference_as_percent_of_the_mean_size": 10.2, "mean_absolute_difference_in_changes_between_members_as_percent_of_their_mean_size": 4.4}, "ωB97M-V in C-PCM against ωB97M-V": {"on_each_member's_sign": {"agree": 3, "disagree": 0}, "on_each_pair's_order": {"agree": 3, "disagree": 0}, "mean_difference": 1.1, "mean_absolute_difference_as_percent_of_the_mean_size": 22.8, "mean_absolute_difference_in_changes_between_members_as_percent_of_their_mean_size": 116.8}}}]}